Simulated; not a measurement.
{"reaction": "CH3CH2OH + Si(NH2)(OSiH3)3 → NH3 + Si(OSiH3)3(OCH2CH3)", "site": "Si(NH2)(OSiH3)3 stands for an amino group on oxide. The surface is silicon oxynitride.", "what": "Exchange. It breaks H–O and Si–N, and makes H–N and Si–O.", "about": "In area-selective deposition, unwanted growth often starts at a few sites or flaws of the surface that should stay bare. This is one first reaction at such a site, of a precursor, a fragment of one, an inhibitor, a co-reactant or a by-product. The second reactant is a small molecule that stands for one site of a surface, and its other groups only cap the bonds that would go on into the solid. It's free in the gas, so it lacks the solid's stiffness, crowding and neighbouring sites, and a cap that bends round and binds can set a value or a trend. Each molecule is taken as a monomer, though some dimerise, as many of Al's do. The entropies and rates are those of two free molecules, so they don't give a chance of sticking to a surface. The reaction was listed by rule, so the same pair may react faster in another way, and its molecules may never have been made. A complex may be held by a cap, and needn't be the lowest. Formulas show which atoms were joined at the start, and no multiple bonds.", "method": {"program": "PySCF 2.15.1, in Gaussian basis sets with density fitting. Elements beyond Kr have scalar-relativistic core potentials, and lighter ones no relativity.", "search": "The learned potential OrbMol-v2 searched each molecule's shapes, conformers and spins. It sought the path from random guesses with the bonds half made, and by drawing the free molecules together, and followed each saddle down on both sides. Isomers of one complex are taken to interconvert freely.", "structures": "The lowest few forms of each molecule and the lowest path's saddles were relaxed in ωB97X-D3(BJ), in def2-TZVP with def2-SVP on C and H. So were that path's intermediates, and the reactants' complex and the deepest one where the potential binds them by over 34 kJ/mol, in one whole spin. That functional also gave the harmonic vibrations (by finite differences), the dipoles, the Mayer bond orders and the Hirshfeld charges, whose free atoms are spherical, spin-restricted Hartree–Fock ones.", "energies": "Single points on those structures in def2-TZVPD, with no counterpoise correction. ωB97M-V is the main method, and each molecule has the spin that is lowest in it. Open shells are unrestricted, and so is a singlet saddle, pair's complex or molecule with a partly filled d shell, where ωB97X-D3(BJ) finds that lower. Those states were tested for stability only in that functional, from which the others start. The d⁰ molecules of Cr, Ru and Os were tested too, unless a doubt says otherwise, but are taken as open shells only where all four functionals prefer that by 8 kJ/mol or more, since exact exchange favours it. Other singlet molecules are restricted and untested. r²SCAN has no exact exchange, and usually puts barriers too low. Spin–orbit coupling is left out, but for the levels of free O, OH and halogen atoms, which are from separate first-order PBE0 runs in our DFT code.", "thermal_terms": "Ideal gases at 1 bar, of rigid rotors with unscaled harmonic vibrations, each in one conformer. The entropy of modes under about 100 cm⁻¹ is damped by Grimme's formula. All the methods share these terms.", "rates": "Transition-state theory from the free reactants over each saddle, with Eckart's tunnelling. That is in series with their meeting, as hard spheres 5 Å across, and with the products' parting, by detailed balance with such a meeting (or for a single product, with its falling apart at kT/h). They're forward rates, in the limit of high pressure, with any complex in a steady state. An error of 10 kJ/mol changes one eightfold at 300 °C. The shared entropies' error can be tenfold too, and isn't in the spread."}, "known_errors": ["Against measurements on small molecules, ωB97M-V missed three of our five marks. Its reaction enthalpies are off by 7 kJ/mol on average (8%) in 27 cases with no transition metal, which passed, and by 20 (24%) in 14 with one, which missed. Its 16 rates of abstraction are off threefold on average, which passed. Its 12 other rates are off twentyfold, and their changes between like cases by 106%, which missed. The worst are its only two of transition metals: Ti(NMe2)4 with NH3 is ten million times too slow, for no known reason, and Fe(CO)4 with H2, which changes spin, 20,000 times too fast. Its 20 activation energies are off by 7 kJ/mol (42%), which missed. In that order CCSD(T), which lacks that Ti case, is off by 6%, 16%, elevenfold, eightfold and 21%. Four more cases have no calculated rate. Nearly all the rates are of silanes and germanes, and none is of Mo, W, Ru, Rh or Ir, nor of an exchange between centres, a silylation, an addition to an oxo or a transfer of O.", "In 47 random cases with a rate, most of them small, a separate search from other random starts gave one over ten times higher in 1 (2%), by 300,000 times, and over ten times lower in 2.", "DFT refines only the potential's lowest saddle for a stage, unless that fails. ", "No site's model was checked against a measurement on a surface. So a small difference between two sites may be chance."], "molecules": {"CH3CH2OH": {"spin": "singlet", "reacting_bonds": ["H–O 0.96 Å, order 0.98"], "dipole_D": 1.66, "symmetry_number": 1}, "Si(NH2)(OSiH3)3": {"spin": "singlet", "reacting_bonds": ["Si–N 1.70 Å, order 1.31"], "charges_e": ["Si +0.58"], "dipole_D": 1.16, "symmetry_number": 1}, "NH3": {"spin": "singlet", "reacting_bonds": ["H–N 1.01 Å, order 1.00"], "dipole_D": 1.7, "symmetry_number": 3}, "Si(OSiH3)3(OCH2CH3)": {"spin": "singlet", "reacting_bonds": ["Si–O 1.63 Å, order 1.22"], "charges_e": ["Si +0.60"], "dipole_D": 1.65, "symmetry_number": 1}}, "reaction_enthalpy_at_298_K_kJ_mol": {"ωB97M-V": -50.2, "PW6B95-D3(BJ)": -50.8, "PBE0-D3(BJ)": -46.8, "r²SCAN-D4": -51.5, "range": "4.7 kJ/mol, 9% of their mean size", "signs": "agree"}, "of_which_zero_point_kJ_mol": -0.5, "reaction_entropy_at_298_K_J_mol_K": -33.5, "ωB97M-V_reaction_free_energy_at_1_bar_kJ_mol": {"100 °C": -37.0, "200 °C": -32.5, "300 °C": -27.8, "400 °C": -22.9}, "paths": [{"whole_spin": "singlet", "tries": 224, "path": "The lowest found. A lower one may exist.", "stages": [{"saddle_between": "the reactants' complex and the products' complex, by descents on the potential, whose saddle is like this one", "imaginary_mode_cm-1": "1178i", "enthalpy_over_the_free_reactants_at_298_K_kJ_mol": {"ωB97M-V": 56.0, "PW6B95-D3(BJ)": 56.6, "PBE0-D3(BJ)": 50.6, "r²SCAN-D4": 46.0, "range": "10.6 kJ/mol, 20% of their mean size", "signs": "agree"}, "of_which_zero_point_kJ_mol": 2.0, "entropy_at_298_K_J_mol_K": -219.8, "parting": ["H–O 1.23 Å, order 0.41", "Si–N 1.85 Å, order 0.93"], "forming": ["H–N 1.26 Å, order 0.49", "Si–O 1.98 Å, order 0.63"], "charge_on_the_first_reactants_atoms_e": 0.04, "structure_Å": "C 0.00 0.00 0.00; H -0.94 -0.24 -0.53; H 0.77 0.24 -0.75; H -0.17 0.90 0.61; C 0.43 -1.17 0.86; H -0.34 -1.43 1.60; H 0.60 -2.07 0.25; O 1.65 -0.87 1.53; H 1.71 -0.31 2.62; N 2.35 -0.59 3.68; H 1.84 -0.82 4.52; H 3.16 -0.04 3.93; Si 2.73 -2.08 2.65; O 3.93 -1.94 1.55; Si 3.97 -1.19 0.08; H 5.28 -1.57 -0.53; H 2.90 -1.66 -0.83; H 3.93 0.28 0.21; O 3.63 -2.87 3.84; Si 5.16 -3.46 3.79; H 6.16 -2.35 3.70; H 5.40 -4.20 5.05; H 5.37 -4.38 2.65; O 1.53 -3.19 2.54; Si 1.43 -4.64 3.32; H 2.61 -5.50 3.06; H 0.22 -5.32 2.79; H 1.26 -4.45 4.78"}], "lowest_complexes_found": [{"what": "the reactants' complex", "enthalpy_over_the_free_reactants_at_298_K_kJ_mol": {"ωB97M-V": -33.2, "PW6B95-D3(BJ)": -32.9, "PBE0-D3(BJ)": -31.1, "r²SCAN-D4": -32.5, "range": "2.1 kJ/mol, 6% of their mean size", "signs": "agree"}, "entropy_at_298_K_J_mol_K": -186.6, "parting": ["H–O 0.97 Å, order 0.92", "Si–N 1.73 Å, order 1.21"], "forming": ["H–N 2.02 Å, order 0.05", "Si–O 3.08 Å, order 0.04"], "charge_on_the_first_reactants_atoms_e": 0.06}]}], "rates": {"°C": [100, 200, 300, 400], "log10_rate_constant_cm3_per_molecule_and_s": {"ωB97M-V": [-25.3, -23.5, -22.4, -21.5], "PW6B95-D3(BJ)": [-25.3, -23.6, -22.4, -21.5], "PBE0-D3(BJ)": [-24.5, -22.9, -21.9, -21.1], "r²SCAN-D4": [-23.9, -22.4, -21.4, -20.7], "range": [1.4, 1.2, 1.0, 0.8]}, "ωB97M-V_log10_chance_per_collision": [-15.8, -14.2, -13.0, -12.2], "ωB97M-V_limited_at_300_°C_by": "a saddle", "ωB97M-V_tunnelling_factor_at_the_highest_saddle": [2.7, 1.8, 1.5, 1.3]}, "run_times": ["search over shapes, conformers and spins, with the learned potential OrbMol-v2, 4 runs (4 to 24 atoms): 12 to 124 s each on 4 vCPUs (AMD EPYC, Intel Xeon).", "ωB97X-D3(BJ) relaxations and vibrations, and single points in four functionals, in PySCF, 2 runs (4 to 9 atoms): 16 to 112 s each on 4 vCPUs (AMD EPYC, Intel Xeon).", "ωB97X-D3(BJ) relaxations and vibrations, and single points in four functionals, in PySCF, 2 runs (19 to 24 atoms): 1,183 to 2,217 s each on 16 vCPUs (AMD EPYC).", "search for a reaction's path, with the learned potential OrbMol-v2, 2 runs (28 atoms): 821 to 1,651 s each on 16 vCPUs (AMD EPYC, Intel Xeon).", "ωB97X-D3(BJ) saddle search and vibrations, and single points in four functionals, in PySCF (28 atoms): 2,923 s on 16 vCPUs (AMD EPYC).", "ωB97X-D3(BJ) relaxation of a complex, its vibrations, and single points in four functionals, in PySCF (28 atoms): 5,289 s on 16 vCPUs (AMD EPYC)."]}